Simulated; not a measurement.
{"formula": "La2Ir5B2", "space_group": "R-3m", "property": "Bader charges", "method": {"name": "r²SCAN, with Bader's analysis of the density", "program": "our DFT code", "known_error": "In our tests on over 100 crystals, our DFT code's and VASP's mean charges of an element differed by 0.01 e in the median, and by about 0.3 e at most, in perchlorates, where our DFT code's match a calculation with all the electrons."}, "notes": ["Sites are numbered by element in the order of the structure's list, and are given only where an element's atoms differ by 0.05 e or more.", "A Bader charge is not an oxidation state: in a salt it's usually smaller, and in an alloy it also counts how the atoms share the space.", "Our own script averages the atoms' charges, and gives any maximum of the density on a bond between two like atoms of a non-metal or metalloid to those atoms.", "Electrons between the atoms, as in an electride, count as an atom's unless the density has a maximum there.", "The values leave out spin–orbit coupling."], "values": {"mean_charges_e": {"La": 1.52, "Ir": -0.64, "B": 0.09}, "charges_of_unlike_sites_e": {"La1": 1.47, "La2": 1.57, "Ir1": -0.77, "Ir2": -0.51, "Ir3": -0.69, "B1": 0.15, "B2": 0.04}, "mean_basin_volumes_Å3": {"La": 18.6, "Ir": 18.3, "B": 6.6}}, "structure": {"cell": {"a": 5.547, "c": 31.901}, "sites": [["La", "6c", 0, 0, 0.3485], ["La", "6c", 0, 0, 0.4501], ["Ir", "3a", 0, 0, 0], ["Ir", "9d", 0.5, 0, 0.5], ["Ir", "18h", 0.1628, 0.8372, 0.9278], ["B", "6c", 0, 0, 0.1185], ["B", "6c", 0, 0, 0.2164]], "relaxed_in": "r²SCAN", "starting_structure": "a guess, made by putting other elements into another crystal's structure, and relaxing or resizing it with learned potentials"}, "ground_state": {"method": "r²SCAN", "program": "our DFT code", "energy_above_hull_meV_per_atom": 0, "magnetic_order": "none"}, "run_times": {"this_property": ["Our DFT code, r²SCAN single point with Bader charges (18 atoms, 392 k-points): 23 s on 16 vCPUs (AMD EPYC)."]}}